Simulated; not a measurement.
{"formula": "V2WTe6", "space_group": "C2/m", "property": "magnetic ground state among collinear orders", "method": {"name": "r²SCAN+rVV10", "program": "dft", "known_error": "On metals of V to Ni other than oxides and halides in our tests, it told rightly whether a magnet has a net moment or is an antiferromagnet in 82 of 96, made strong magnets' net moments 14% too large on average, and gave moments to 13 of 22 that have no magnetic order. Its competing phases and elements may have used any of our builds. Put on one zero, their energies agreed within 0.13 meV per atom in nine of ten, but about one magnetic run in fifty ended in another state."}, "notes": ["The moments are spins alone, and a site's is that within a sphere whose radius is about 0.4 of its atom's shortest bond.", "A label such as Te1 counts that element's sites, in the structure's order.", "The values with spin–orbit coupling rest on a further run, with no atom moved and the spins started along c. All the others leave it out.", "Plain r²SCAN's moments in the antiferromagnetic metals that we tested were about right where the measured ones are large, but 1 to 2 μB too high where those are about 2 μB or less. Plain r²SCAN also gives moments, small or large, to many metals that have no magnetic order."], "caution": "Some of these results are doubtful; see the notes after them.", "values": {"magnetic_order": "antiferromagnetic", "kind_of_order_is_decided_in_this_method": true, "net_moment_μB_per_formula_unit": 0.0, "site_moments_μB": {"V": [1.44, -1.44], "Te1": [0.06, -0.06], "Te2": [0.04, -0.04]}, "with_spin_orbit": {"sizes_of_spin_moments_μB": {"V": 1.45}}, "without_it_on_the_same_k_points": {"sizes_of_spin_moments_μB": {"V": 1.44}}, "list_of_orders": [{"order": "the ground state's order (spins opposed in all of the V–V pairs at 4.02 Å, none at 7.17 Å and all at 7.21 Å)", "energy_meV_per_magnetic_atom": -76}, {"order": "spins opposed in half of the V–W pairs at 3.38 Å, half of the V–V pairs at 4.02 Å, none at 7.17 Å and 1/3 at 7.21 Å (0.6 μB on W)", "energy_meV_per_magnetic_atom": -21}, {"order": "spins opposed in all of the V–W pairs at 3.38 Å, all of the V–V pairs at 4.02 Å, none at 7.17 Å and 1/3 at 7.21 Å (0.4 μB on W)", "energy_meV_per_magnetic_atom": -17.7}, {"order": "parallel spins (0.2 μB on W)", "energy_meV_per_magnetic_atom": 0}]}, "structure": {"cell": {"a": 17.418, "b": 3.586, "c": 8.135, "beta": 112.78}, "sites": [["V", "4i", 0.3459, 0, 0.6939], ["W", "2a", 0, 0, 0], ["Te", "4i", 0.1681, 0, 0.0767], ["Te", "4i", 0.1719, 0, 0.5712], ["Te", "4i", 0.4956, 0, 0.2522]], "relaxed_in": "r²SCAN+rVV10", "starting_structure": "a guess, made by putting other elements into a known structure and scaling its cell"}, "ground_state": {"method": "r²SCAN+rVV10", "program": "dft", "energy_above_hull_meV_per_atom": 131}, "notes_on_the_results": {"notes": ["By their coarse meshes of k-points, the list's energies can be several meV off.", "Spins are parallel out to 3.59 Å, and opposed in all of the V–V pairs at 4.02 Å and in all at 5.74 Å. The spins form alternating (100) layers, 3.1 to 5.0 Å apart.", "This is the lowest state found from 21 collinear starts. The list's distances and energies, per V, are from rougher runs with fewer k-points, on one structure close to the final one. With the two compared states relaxed and with the full k-points, this state lies 45 meV per V below the state that parallel spins led to. Some spins of a parallel start turned over by themselves, so there is no relaxed parallel state to compare with. The list leaves out further states, from −12.4 up.", "The ground state's bands, in r²SCAN+rVV10, touch or overlap only slightly, and that functional can close a real gap."]}}